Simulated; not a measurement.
{"material": "I4/m Ga₂Te₅(121) on Pbam PbZrO₃(001)", "family": "junctions of semiconductors and insulators", "design": {"substrate": "PbZrO3", "film": "Ga2Te5", "fit": 1}, "method": "One abrupt interface between two stoichiometric slabs in vacuum, at 0 K, with the film strained to the substrate. Indices are on the axes of each space group's standard setting. Each crystal was relaxed beforehand in r²SCAN+rVV10 in VASP. The learned potential PET-MAD ranked its faces and endings, and with D3 chose the arrangement, and but for magnetic metals and some other magnets set the film's thinning and inner displacements and each slab's far face, which DFT holds as they are. r²SCAN+rVV10 in our DFT code (PAW, 480 eV, dipole correction) relaxed up to 6 Å on each side of the interface, and the same atoms of each slab alone, for up to three pairs of endings. The values are those of the pair with the highest work of separation less the cost of its two cuts, which is the potential's less what the bare slabs gain in DFT. Band edges are those of the unstrained bulk crystals in HSE06, plus any spin–orbit shift from r²SCAN in VASP, lined up by the atoms' potentials in each slab's middle, and followed to the interface along any field there.", "check_against_measurements": {"summary": "The valence offsets were compared with published measurements on 103 pairs, whatever face was measured, and the conduction offsets on 40, many of them derived from measured gaps. They were 0.91 and 0.93 eV off (root mean square). Half of the valence offsets were within 0.38 eV, but 19 missed by over 1 eV, and the worst by 3.9 eV. Sorted afterwards, those with a face that is said to be made neutral by a partly filled plane, or with a warning of a field, did no better than predicting no change, and those with a gap of over 6 eV were about 1.2 eV off. The work and the dipole are unchecked. About a fifth of the library was added after this comparison: most of its magnets, ordered alloys and semimetals, every crystal of over 24 atoms, and those with Pr, Nd or a noble gas.", "properties": {"valence offset": {"bar": "missed, with a mean error in a change of 0.92 eV, against a bar of 0.35 and 1.76 for predicting no change", "least_change_taken_as_resolved": "0.95 eV"}, "conduction offset": {"bar": "missed, with a mean error in a change of 0.70 eV, against a bar of 0.35 and 1.42 for predicting no change", "least_change_taken_as_resolved": "0.95 eV"}}}, "warnings": ["Only those faces of PbZrO₃ that have small cells were tried, so it may have one of lower energy.", "Nothing tests how far the two crystals would react in time, or whether this interface could be grown. Other faces, endings or oxygen contents can give very different values."], "substrate": {"formula": "PbZrO3", "space_group": "Pbam", "lattice_lengths_A": [5.88, 11.804, 8.193], "face": "(001)", "cells_in_the_ending": 1, "outer_planes_before_relaxing": "O₄, Zr₄O₄ at 0.5 Å, Pb₄O₄ at 2.4 Å", "on_the_relaxed_bare_face": "each element's outermost atom lies at a depth of 0.0 Å for O, 0.5 Å for Zr and 1.9 Å for Pb", "hse06_gap_eV": 3.53, "r2scan_rvv10_gap_without_spin_orbit_coupling_eV": 3.12, "spin_orbit_coupling_included": true, "bare_ionisation_energy_eV": 5.78, "bare_electron_affinity_eV": 2.25}, "film": {"formula": "Ga2Te5", "space_group": "I4/m", "lattice_lengths_A": [8.016, 8.016, 6.861], "face": "(121)", "cells_in_the_ending": 1, "outer_planes_before_relaxing": "Ga, Te at 0.3 Å, Te₃ at 0.8 Å, Te at 1.3 Å", "on_the_relaxed_bare_face": "each element's outermost atom lies at a depth of 0.0 Å for Te and 0.7 Å for Ga", "note": "The lattice lengths are the unstrained crystal's, and the bare levels the strained film's.", "hse06_gap_eV": 1.5, "r2scan_rvv10_gap_without_spin_orbit_coupling_eV": 1.18, "spin_orbit_coupling_included": true, "bare_ionisation_energy_eV": 5.74, "bare_electron_affinity_eV": 4.24}, "fit": "2 cells of Ga₂Te₅(121) on 2 of PbZrO₃(001), with [11-3] along [100], in 138.8 Å² and 338 atoms; the film is strained by +0.6% and −0.5% in the plane and +0.2% along its normal", "values": {"valence_offset_eV": 1.03, "conduction_offset_eV": -1.01, "work_of_separation_J_per_m2": 0.71, "shortest_distance_across_A": 1.87, "interface_dipole_eV": 0.99, "alignment": "straddling (type I), with the lower conduction edge in Ga₂Te₅ and the higher valence edge in Ga₂Te₅"}, "standard_errors": {"work_of_separation_J_per_m2": 0.01, "valence_offset_eV": 0.04, "conduction_offset_eV": 0.04, "interface_dipole_eV": 0.03}, "definitions": {"valence_offset_eV": "The film's valence edge less the substrate's.", "conduction_offset_eV": "The film's conduction edge less the substrate's.", "work_of_separation_J_per_m2": "The energy to part the interface into two relaxed slabs, with the film still strained.", "shortest_distance_across_A": "The shortest distance between an atom of the substrate and one of the film.", "interface_dipole_eV": "How far joining raises the film's levels against the substrate's, from where a common vacuum level puts them.", "standard_errors": "Rough allowances for tied endings, a field in a slab, charge in r²SCAN's bands or a semimetal's gap on the k-mesh. They aren't statistical, and leave out the method's own error."}, "search": ["the learned potential PET-MAD, with D3's dispersion, relaxed 30 placings of 3 pairs of endings, and has a work of separation of 0.72 J/m² for this one", "PbZrO₃ ends, before relaxing and in one cell of its face, in O₄, Zr₄O₄ at 0.5 Å, Pb₄O₄ at 2.4 Å", "Ga₂Te₅ ends, before relaxing and in one cell of its face, in Ga, Te at 0.3 Å, Te₃ at 0.8 Å, Te at 1.3 Å"], "other_endings": ["in the same DFT with PbZrO₃ ending in Zr₄O₄, O₄ at 0.5 Å, Pb₄O₄ at 2.3 Å, which ranks 0.02 J/m² behind: valence offset +1.11 eV, conduction offset −0.93 eV, dipole +1.04 eV and work of separation 0.70 J/m², with a bare ionisation energy of 5.81 eV for PbZrO₃ and Ga–O nearest across (its joined cell's furthest atom, of O, moved 0.54 Å)", "in the same DFT with PbZrO₃ ending in Pb₄O₄, Zr₄O₄ at 1.9 Å, O₄ at 2.3 Å, which ranks 0.30 J/m² behind: valence offset +0.52 eV, conduction offset −1.51 eV, dipole +0.89 eV and work of separation 0.42 J/m², with a bare ionisation energy of 5.37 eV for PbZrO₃ and Ga–O nearest across (its joined cell's furthest atom, of Ga, moved 1.20 Å; less sure, for a rearranged joined cell)", "another pair of endings ties with the first, in this ranking or in the potential's alone, so its values could have come first"], "bonding": "shortest distance across 1.87 Å (Ga–O, the film's atom first); contacts within 1.17 times their covalent radii and 0.7 Å of both atoms' shortest: Ga–O 1.4 per nm² at 1.87 Å, Te–Zr 4.3 per nm² at 3.15–3.57 Å", "structure": {"cell_A": [[-11.761, 0.0, 0.0], [-5.88, -11.804, 0.0], [0.0, 0.0, 60.48]], "symbols": "Pb Pb Pb Pb O O O O O O O O Zr Zr Zr Zr O O O O Pb Pb Pb Pb O O O O O O O O Zr Zr Zr Zr O O O O Pb Pb Pb Pb O O O O O O O O Zr Zr Zr Zr O O O O Pb Pb Pb Pb O O O O O O O O Zr Zr Zr Zr O O O O Pb Pb Pb Pb O O O O O O O O Zr Zr Zr Zr O O O O Pb Pb Pb Pb O O O O O O O O Zr Zr Zr Zr O O O O Pb Pb Pb Pb O O O O O O O O Zr Zr Zr Zr O O O O Pb Pb Pb Pb O O O O O O O O Zr Zr Zr Zr O O O O Pb Pb Pb Pb O O O O O O O O Zr Zr Zr Zr O O O O Pb Pb Pb Pb O O O O O O O O Zr Zr Zr Zr O O O O Pb Pb Pb Pb O O O O O O O O Zr Zr Zr Zr O O O O Pb Pb Pb Pb O O O O O O O O Zr Zr Zr Zr O O O O Ga Te Te Te Te Te Ga Ga Te Te Te Te Te Ga Ga Te Te Te Te Te Ga Ga Te Te Te Te Te Ga Ga Te Te Te Te Te Ga Ga Te Te Te Te Te Ga Ga Te Te Te Te Te Ga Ga Te Te Te Te Te Ga Ga Te Te Te Te Te Ga Ga Te Te Te Te Te Ga Ga Te Te Te Te Te Ga Ga Te Te Te Te Te Ga Ga Te Te Te Te Te Ga Ga Te Te Te Te Te Ga", "substrate_atoms": 240, "positions_from_the_learned_potential_A": [[-10.94, -10.21, 7.48], [-6.97, -1.77, 7.81], [-8.0, -7.49, 7.47], [-9.91, -4.14, 7.82], [-10.52, -1.95, 7.78], [-7.16, -9.54, 7.94], [-7.58, -3.96, 7.78], [-10.09, -8.16, 7.94], [-11.48, -11.49, 9.37], [-8.53, -6.23, 9.37], [-11.5, -5.71, 9.61], [-2.69, -0.19, 9.61], [-7.27, -4.53, 9.74], [-10.33, -7.4, 9.88], [-7.4, -10.31, 9.88], [-10.22, -1.37, 9.74], [-6.29, -2.62, 9.88], [-11.73, -8.79, 10.38], [-8.79, -8.92, 10.38], [-9.23, -3.28, 9.88], [-10.52, -10.26, 11.87], [-7.13, -1.55, 11.88], [-7.58, -7.44, 11.87], [-10.08, -4.34, 11.88], [-10.58, -1.25, 11.81], [-7.05, -10.79, 11.89], [-7.64, -4.66, 11.81], [-9.99, -6.92, 11.89], [-11.58, -8.99, 13.65], [-6.06, -2.82, 13.65], [-9.0, -3.09, 13.65], [-8.64, -8.72, 13.65], [-10.34, -7.37, 13.91], [-7.3, -4.43, 13.91], [-10.24, -1.47, 13.91], [-7.4, -10.34, 13.91], [-11.76, -5.9, 14.1], [-2.94, 0.0, 14.1], [-5.88, 0.0, 14.3], [-8.82, -5.9, 14.3], [-10.57, -10.35, 15.96], [-7.07, -1.45, 15.96], [-7.63, -7.35, 15.96], [-10.01, -4.45, 15.96], [-10.44, -1.86, 15.96], [-7.2, -9.95, 15.96], [-7.5, -4.04, 15.96], [-10.14, -7.76, 15.96], [-5.88, 0.0, 17.62], [-8.82, -5.9, 17.62], [-11.76, -5.9, 17.82], [-2.94, 0.0, 17.82], [-7.3, -4.43, 18.01], [-10.34, -7.37, 18.01], [-7.4, -10.34, 18.01], [-10.24, -1.47, 18.01], [-6.06, -2.82, 18.27], [-11.58, -8.99, 18.27], [-8.64, -8.72, 18.27], [-9.0, -3.09, 18.27], [-10.53, -10.28, 20.06], [-7.11, -1.52, 20.06], [-7.59, -7.42, 20.06], [-10.05, -4.38, 20.06], [-10.59, -1.11, 20.06], [-7.06, -10.69, 20.06], [-7.64, -4.79, 20.06], [-10.0, -7.01, 20.06], [-11.58, -8.99, 21.84], [-6.06, -2.82, 21.84], [-9.0, -3.09, 21.84], [-8.64, -8.72, 21.84], [-10.34, -7.37, 22.11], [-7.3, -4.43, 22.11], [-10.24, -1.47, 22.11], [-7.4, -10.34, 22.11], [-11.76, -5.9, 22.29], [-2.94, 0.0, 22.29], [-5.88, 0.0, 22.5], [-8.82, -5.9, 22.5], [-10.57, -10.35, 24.15], [-7.07, -1.45, 24.15], [-7.63, -7.35, 24.15], [-10.01, -4.45, 24.15], [-10.44, -1.86, 24.15], [-7.2, -9.95, 24.15], [-7.5, -4.04, 24.15], [-10.14, -7.76, 24.15], [-5.88, 0.0, 25.81], [-8.82, -5.9, 25.81], [-11.78, -5.89, 25.98], [-8.83, -11.78, 25.95], [-7.31, -4.43, 26.17], [-10.35, -7.34, 26.18], [-7.38, -10.32, 26.21], [-10.25, -1.47, 26.2], [-6.03, -2.83, 26.49], [-11.6, -8.97, 26.44], [-8.69, -8.74, 26.47], [-9.01, -3.09, 26.39], [-10.41, -10.16, 28.22], [-7.16, -1.57, 28.3], [-7.59, -7.51, 28.36], [-10.13, -4.21, 28.34], [-10.45, -1.39, 28.31], [-7.33, -10.64, 28.28], [-7.67, -4.64, 28.21], [-10.12, -7.07, 28.25], [-11.61, -8.95, 30.0], [-5.96, -2.92, 29.81], [-8.89, -2.99, 30.18], [-8.73, -8.82, 30.01], [-10.3, -7.31, 30.23], [-7.36, -4.5, 30.14], [-10.22, -1.4, 30.35], [-7.45, -10.42, 30.24], [-11.76, -5.94, 30.47], [-2.97, -0.05, 30.54], [-6.04, -0.14, 30.85], [-8.75, -5.94, 30.4], [-16.83, -10.21, 7.48], [-1.09, -1.77, 7.81], [-13.88, -7.49, 7.47], [-4.03, -4.14, 7.82], [-4.64, -1.95, 7.78], [-13.04, -9.54, 7.94], [-13.46, -3.96, 7.78], [-4.21, -8.16, 7.94], [-17.36, -11.49, 9.37], [-14.41, -6.23, 9.37], [-5.62, -5.71, 9.61], [-8.57, -0.19, 9.61], [-13.15, -4.53, 9.74], [-4.45, -7.4, 9.88], [-13.28, -10.31, 9.88], [-4.34, -1.37, 9.74], [-12.17, -2.62, 9.88], [-5.85, -8.79, 10.38], [-14.67, -8.92, 10.38], [-3.35, -3.28, 9.88], [-16.4, -10.26, 11.87], [-1.25, -1.55, 11.88], [-13.46, -7.44, 11.87], [-4.2, -4.34, 11.88], [-4.7, -1.25, 11.81], [-12.93, -10.79, 11.89], [-13.52, -4.66, 11.81], [-4.11, -6.92, 11.89], [-5.7, -8.99, 13.65], [-11.94, -2.82, 13.65], [-3.12, -3.09, 13.65], [-14.52, -8.72, 13.65], [-4.46, -7.37, 13.91], [-13.18, -4.43, 13.91], [-4.36, -1.47, 13.91], [-13.28, -10.34, 13.91], [-5.88, -5.9, 14.1], [-8.82, 0.0, 14.1], [0.0, 0.0, 14.3], [-14.7, -5.9, 14.3], [-16.45, -10.35, 15.96], [-1.19, -1.45, 15.96], [-13.51, -7.35, 15.96], [-4.13, -4.45, 15.96], [-4.56, -1.86, 15.96], [-13.08, -9.95, 15.96], [-13.38, -4.04, 15.96], [-4.26, -7.76, 15.96], [0.0, 0.0, 17.62], [-14.7, -5.9, 17.62], [-5.88, -5.9, 17.82], [-8.82, 0.0, 17.82], [-13.18, -4.43, 18.01], [-4.46, -7.37, 18.01], [-13.28, -10.34, 18.01], [-4.36, -1.47, 18.01], [-11.94, -2.82, 18.27], [-5.7, -8.99, 18.27], [-14.52, -8.72, 18.27], [-3.12, -3.09, 18.27], [-16.41, -10.28, 20.06], [-1.23, -1.52, 20.06], [-13.47, -7.42, 20.06], [-4.17, -4.38, 20.06], [-4.7, -1.11, 20.06], [-12.94, -10.69, 20.06], [-13.53, -4.79, 20.06], [-4.12, -7.01, 20.06], [-5.7, -8.99, 21.84], [-11.94, -2.82, 21.84], [-3.12, -3.09, 21.84], [-14.52, -8.72, 21.84], [-4.46, -7.37, 22.11], [-13.18, -4.43, 22.11], [-4.36, -1.47, 22.11], [-13.28, -10.34, 22.11], [-5.88, -5.9, 22.29], [-8.82, 0.0, 22.29], [0.0, 0.0, 22.5], [-14.7, -5.9, 22.5], [-16.45, -10.35, 24.15], [-1.19, -1.45, 24.15], [-13.51, -7.35, 24.15], [-4.13, -4.45, 24.15], [-4.56, -1.86, 24.15], [-13.08, -9.95, 24.15], [-13.38, -4.04, 24.15], [-4.26, -7.76, 24.15], [0.0, 0.0, 25.81], [-14.7, -5.9, 25.81], [-5.87, -5.88, 26.03], [-8.82, -0.01, 26.03], [-13.21, -4.43, 26.2], [-4.48, -7.4, 26.19], [-13.28, -10.35, 26.19], [-4.34, -1.45, 26.2], [-11.94, -2.84, 26.49], [-5.77, -8.93, 26.45], [-14.52, -8.74, 26.46], [-3.08, -3.04, 26.48], [-16.26, -10.38, 28.59], [-1.21, -1.61, 28.42], [-13.43, -7.49, 28.22], [-4.37, -4.32, 28.28], [-4.65, -1.06, 28.27], [-12.88, -10.67, 28.25], [-13.41, -4.84, 28.31], [-4.08, -6.99, 28.22], [-5.82, -8.9, 30.0], [-11.87, -2.96, 30.11], [-3.02, -3.04, 29.93], [-14.67, -8.88, 29.83], [-4.54, -7.33, 30.14], [-13.17, -4.52, 30.25], [-4.33, -1.52, 30.22], [-13.2, -10.3, 30.2], [-5.8, -5.8, 30.01], [-14.74, -11.72, 30.11], [-17.58, -11.75, 30.35], [-14.68, -6.08, 30.86], [-13.97, -6.4, 52.3], [-3.78, -4.53, 53.01], [-10.72, -0.67, 52.56], [-11.06, -4.02, 52.25], [-2.64, -0.91, 52.44], [-6.77, -2.51, 51.91], [-5.34, -6.2, 51.75], [-11.22, -0.11, 50.09], [-9.78, -3.77, 49.78], [-13.8, -5.65, 49.34], [-5.5, -2.8, 49.17], [-5.84, -5.74, 49.14], [-1.07, -1.74, 48.75], [-11.35, -5.48, 48.42], [-2.6, -5.03, 46.84], [-4.04, -2.84, 46.54], [-8.06, -4.72, 46.17], [-11.45, -1.85, 46.03], [-11.89, -4.86, 45.91], [-4.15, -6.74, 45.55], [-5.6, -4.55, 45.24], [-8.6, -4.1, 43.66], [-7.11, -7.82, 43.35], [-2.31, -3.79, 42.99], [-14.52, -6.82, 42.85], [-6.13, -3.93, 42.72], [-7.22, -11.72, 42.36], [-11.6, -3.63, 42.05], [-2.85, -3.18, 40.47], [-4.29, -0.99, 40.17], [-5.37, -8.77, 39.8], [-17.58, -11.8, 39.66], [-12.14, -3.01, 39.54], [-4.4, -4.89, 39.18], [-5.84, -2.7, 38.87], [-5.86, -8.08, 37.29], [-7.37, -5.96, 36.94], [-2.6, -1.89, 36.71], [-3.03, -4.9, 36.58], [-15.18, -7.91, 36.38], [-10.33, -3.88, 35.97], [-11.92, -1.7, 35.73], [-3.23, -1.33, 34.19], [-13.22, -4.96, 33.84], [-5.55, -6.9, 33.16], [-6.05, -9.77, 33.36], [-0.76, -1.14, 33.27], [-4.85, -2.94, 32.91], [-14.71, -6.71, 32.65], [-5.15, -0.5, 52.3], [-12.6, -10.43, 53.01], [-7.78, -6.57, 52.56], [-8.12, -9.92, 52.25], [-11.46, -6.81, 52.44], [-15.59, -8.42, 51.91], [-8.28, -0.3, 51.75], [-8.28, -6.01, 50.09], [-6.84, -9.67, 49.78], [-10.86, -11.55, 49.34], [-14.32, -8.7, 49.17], [-14.66, -11.65, 49.14], [-9.89, -7.65, 48.75], [-8.41, -11.38, 48.42], [-11.42, -10.93, 46.84], [-12.87, -8.74, 46.54], [-16.88, -10.62, 46.17], [-8.51, -7.75, 46.03], [-8.95, -10.76, 45.91], [-7.09, -0.84, 45.55], [-14.42, -10.45, 45.24], [-5.66, -10.01, 43.66], [-10.05, -1.91, 43.35], [-11.13, -9.7, 42.99], [-5.69, -0.92, 42.85], [-14.95, -9.83, 42.72], [-10.16, -5.82, 42.36], [-8.66, -9.53, 42.05], [-11.67, -9.08, 40.47], [-13.12, -6.89, 40.17], [-8.31, -2.87, 39.8], [-8.76, -5.89, 39.66], [-9.2, -8.91, 39.54], [-13.22, -10.79, 39.18], [-14.67, -8.6, 38.87], [-8.8, -2.13, 37.32], [-10.3, -0.01, 36.98], [-11.41, -7.83, 36.68], [-11.8, -10.84, 36.53], [-6.36, -2.04, 36.38], [-7.38, -9.83, 35.85], [-8.97, -7.67, 35.72], [-11.91, -7.27, 34.13], [-10.45, -10.89, 33.87], [-8.84, -0.84, 33.31], [-9.2, -3.68, 33.4], [-9.46, -6.94, 33.27], [-13.55, -9.03, 33.08], [-6.29, -0.72, 32.63]], "relaxed_positions_A": [[-10.94, -10.21, 7.48], [-6.97, -1.77, 7.81], [-8.0, -7.49, 7.47], [-9.91, -4.14, 7.82], [-10.52, -1.95, 7.78], [-7.16, -9.54, 7.94], [-7.58, -3.96, 7.78], [-10.09, -8.16, 7.94], [-11.48, -11.49, 9.37], [-8.53, -6.23, 9.37], [-11.5, -5.71, 9.61], [-2.69, -0.19, 9.61], [-7.27, -4.53, 9.74], [-10.33, -7.4, 9.88], [-7.4, -10.31, 9.88], [-10.22, -1.37, 9.74], [-6.29, -2.62, 9.88], [-11.73, -8.79, 10.38], [-8.79, -8.92, 10.38], [-9.23, -3.28, 9.88], [-10.52, -10.26, 11.87], [-7.13, -1.55, 11.88], [-7.58, -7.44, 11.87], [-10.08, -4.34, 11.88], [-10.58, -1.25, 11.81], [-7.05, -10.79, 11.89], [-7.64, -4.66, 11.81], [-9.99, -6.92, 11.89], [-11.58, -8.99, 13.65], [-6.06, -2.82, 13.65], [-9.0, -3.09, 13.65], [-8.64, -8.72, 13.65], [-10.34, -7.37, 13.91], [-7.3, -4.43, 13.91], [-10.24, -1.47, 13.91], [-7.4, -10.34, 13.91], [-11.76, -5.9, 14.1], [-2.94, 0.0, 14.1], [-5.88, 0.0, 14.3], [-8.82, -5.9, 14.3], [-10.57, -10.35, 15.96], [-7.07, -1.45, 15.96], [-7.63, -7.35, 15.96], [-10.01, -4.45, 15.96], [-10.44, -1.86, 15.96], [-7.2, -9.95, 15.96], [-7.5, -4.04, 15.96], [-10.14, -7.76, 15.96], [-5.88, 0.0, 17.62], [-8.82, -5.9, 17.62], [-11.76, -5.9, 17.82], [-2.94, 0.0, 17.82], [-7.3, -4.43, 18.01], [-10.34, -7.37, 18.01], [-7.4, -10.34, 18.01], [-10.24, -1.47, 18.01], [-6.06, -2.82, 18.27], [-11.58, -8.99, 18.27], [-8.64, -8.72, 18.27], [-9.0, -3.09, 18.27], [-10.53, -10.28, 20.06], [-7.11, -1.52, 20.06], [-7.59, -7.42, 20.06], [-10.05, -4.38, 20.06], [-10.59, -1.11, 20.06], [-7.06, -10.69, 20.06], [-7.64, -4.79, 20.06], [-10.0, -7.01, 20.06], [-11.58, -8.99, 21.84], [-6.06, -2.82, 21.84], [-9.0, -3.09, 21.84], [-8.64, -8.72, 21.84], [-10.34, -7.37, 22.11], [-7.3, -4.43, 22.11], [-10.24, -1.47, 22.11], [-7.4, -10.34, 22.11], [-11.76, -5.9, 22.29], [-2.94, 0.0, 22.29], [-5.88, 0.0, 22.5], [-8.82, -5.9, 22.5], [-10.57, -10.35, 24.15], [-7.07, -1.45, 24.15], [-7.63, -7.35, 24.15], [-10.01, -4.45, 24.15], [-10.44, -1.86, 24.15], [-7.2, -9.95, 24.15], [-7.5, -4.04, 24.15], [-10.14, -7.76, 24.15], [-5.88, 0.0, 25.81], [-8.82, -5.9, 25.81], [-11.77, -5.89, 25.99], [-8.83, -11.79, 25.96], [-7.3, -4.43, 26.16], [-10.35, -7.35, 26.17], [-7.37, -10.32, 26.2], [-10.25, -1.47, 26.19], [-6.02, -2.84, 26.5], [-11.61, -8.95, 26.46], [-8.7, -8.75, 26.49], [-9.01, -3.09, 26.41], [-10.4, -10.17, 28.21], [-7.18, -1.57, 28.3], [-7.58, -7.5, 28.34], [-10.13, -4.25, 28.31], [-10.47, -1.34, 28.3], [-7.3, -10.64, 28.27], [-7.66, -4.67, 28.21], [-10.12, -7.02, 28.25], [-11.62, -8.94, 29.96], [-5.97, -2.91, 29.83], [-8.88, -2.97, 30.16], [-8.74, -8.81, 29.98], [-10.3, -7.3, 30.21], [-7.37, -4.49, 30.15], [-10.24, -1.41, 30.32], [-7.44, -10.41, 30.22], [-11.78, -5.94, 30.5], [-2.97, -0.04, 30.54], [-6.04, -0.15, 30.89], [-8.78, -5.91, 30.43], [-16.83, -10.21, 7.48], [-1.09, -1.77, 7.81], [-13.88, -7.49, 7.47], [-4.03, -4.14, 7.82], [-4.64, -1.95, 7.78], [-13.04, -9.54, 7.94], [-13.46, -3.96, 7.78], [-4.21, -8.16, 7.94], [-17.36, -11.49, 9.37], [-14.41, -6.23, 9.37], [-5.62, -5.71, 9.61], [-8.57, -0.19, 9.61], [-13.15, -4.53, 9.74], [-4.45, -7.4, 9.88], [-13.28, -10.31, 9.88], [-4.34, -1.37, 9.74], [-12.17, -2.62, 9.88], [-5.85, -8.79, 10.38], [-14.67, -8.92, 10.38], [-3.35, -3.28, 9.88], [-16.4, -10.26, 11.87], [-1.25, -1.55, 11.88], [-13.46, -7.44, 11.87], [-4.2, -4.34, 11.88], [-4.7, -1.25, 11.81], [-12.93, -10.79, 11.89], [-13.52, -4.66, 11.81], [-4.11, -6.92, 11.89], [-5.7, -8.99, 13.65], [-11.94, -2.82, 13.65], [-3.12, -3.09, 13.65], [-14.52, -8.72, 13.65], [-4.46, -7.37, 13.91], [-13.18, -4.43, 13.91], [-4.36, -1.47, 13.91], [-13.28, -10.34, 13.91], [-5.88, -5.9, 14.1], [-8.82, 0.0, 14.1], [0.0, 0.0, 14.3], [-14.7, -5.9, 14.3], [-16.45, -10.35, 15.96], [-1.19, -1.45, 15.96], [-13.51, -7.35, 15.96], [-4.13, -4.45, 15.96], [-4.56, -1.86, 15.96], [-13.08, -9.95, 15.96], [-13.38, -4.04, 15.96], [-4.26, -7.76, 15.96], [0.0, 0.0, 17.62], [-14.7, -5.9, 17.62], [-5.88, -5.9, 17.82], [-8.82, 0.0, 17.82], [-13.18, -4.43, 18.01], [-4.46, -7.37, 18.01], [-13.28, -10.34, 18.01], [-4.36, -1.47, 18.01], [-11.94, -2.82, 18.27], [-5.7, -8.99, 18.27], [-14.52, -8.72, 18.27], [-3.12, -3.09, 18.27], [-16.41, -10.28, 20.06], [-1.23, -1.52, 20.06], [-13.47, -7.42, 20.06], [-4.17, -4.38, 20.06], [-4.7, -1.11, 20.06], [-12.94, -10.69, 20.06], [-13.53, -4.79, 20.06], [-4.12, -7.01, 20.06], [-5.7, -8.99, 21.84], [-11.94, -2.82, 21.84], [-3.12, -3.09, 21.84], [-14.52, -8.72, 21.84], [-4.46, -7.37, 22.11], [-13.18, -4.43, 22.11], [-4.36, -1.47, 22.11], [-13.28, -10.34, 22.11], [-5.88, -5.9, 22.29], [-8.82, 0.0, 22.29], [0.0, 0.0, 22.5], [-14.7, -5.9, 22.5], [-16.45, -10.35, 24.15], [-1.19, -1.45, 24.15], [-13.51, -7.35, 24.15], [-4.13, -4.45, 24.15], [-4.56, -1.86, 24.15], [-13.08, -9.95, 24.15], [-13.38, -4.04, 24.15], [-4.26, -7.76, 24.15], [0.0, 0.0, 25.81], [-14.7, -5.9, 25.81], [-5.86, -5.88, 26.03], [-8.82, -0.01, 26.03], [-13.22, -4.43, 26.2], [-4.48, -7.4, 26.19], [-13.28, -10.35, 26.18], [-4.34, -1.45, 26.19], [-11.94, -2.85, 26.5], [-5.78, -8.92, 26.45], [-14.52, -8.73, 26.46], [-3.09, -3.04, 26.5], [-16.27, -10.38, 28.6], [-1.22, -1.61, 28.38], [-13.4, -7.51, 28.21], [-4.38, -4.31, 28.27], [-4.65, -1.05, 28.27], [-12.9, -10.69, 28.25], [-13.42, -4.84, 28.31], [-4.08, -6.98, 28.22], [-5.81, -8.89, 30.04], [-11.88, -2.95, 30.09], [-3.03, -3.05, 29.94], [-14.65, -8.87, 29.86], [-4.52, -7.33, 30.12], [-13.18, -4.51, 30.23], [-4.33, -1.51, 30.2], [-13.2, -10.3, 30.19], [-5.81, -5.8, 30.05], [-14.74, -11.71, 30.12], [-17.59, -11.73, 30.36], [-14.7, -6.06, 30.91], [-13.98, -6.4, 52.35], [-3.79, -4.52, 53.06], [-10.73, -0.66, 52.62], [-11.07, -4.01, 52.3], [-2.65, -0.91, 52.49], [-6.78, -2.51, 51.96], [-5.35, -6.19, 51.81], [-11.23, -0.1, 50.15], [-9.79, -3.77, 49.84], [-13.81, -5.64, 49.39], [-5.51, -2.79, 49.23], [-5.85, -5.74, 49.19], [-1.08, -1.74, 48.81], [-11.36, -5.47, 48.48], [-2.61, -5.03, 46.9], [-4.06, -2.83, 46.59], [-8.07, -4.71, 46.23], [-11.46, -1.84, 46.09], [-11.9, -4.85, 45.96], [-4.16, -6.74, 45.6], [-5.61, -4.55, 45.29], [-8.61, -4.1, 43.71], [-7.12, -7.81, 43.41], [-2.32, -3.79, 43.05], [-14.53, -6.81, 42.9], [-6.14, -3.93, 42.78], [-7.23, -11.71, 42.42], [-11.61, -3.62, 42.11], [-2.86, -3.17, 40.53], [-4.3, -0.98, 40.22], [-5.38, -8.76, 39.86], [-17.59, -11.79, 39.72], [-12.15, -3.0, 39.59], [-4.41, -4.88, 39.23], [-5.86, -2.69, 38.92], [-5.85, -8.07, 37.35], [-7.38, -5.96, 37.02], [-2.59, -1.91, 36.74], [-2.99, -4.9, 36.62], [-15.17, -7.9, 36.44], [-10.3, -3.88, 35.97], [-11.92, -1.71, 35.73], [-3.21, -1.35, 34.2], [-13.23, -4.98, 33.94], [-5.54, -6.85, 33.26], [-6.03, -9.65, 33.41], [-0.76, -1.12, 33.28], [-4.84, -2.96, 32.95], [-14.72, -6.68, 32.67], [-5.16, -0.49, 52.35], [-12.61, -10.42, 53.06], [-7.79, -6.56, 52.62], [-8.13, -9.92, 52.3], [-11.48, -6.81, 52.49], [-15.6, -8.41, 51.96], [-8.29, -0.29, 51.81], [-8.29, -6.0, 50.15], [-6.85, -9.67, 49.84], [-10.87, -11.55, 49.39], [-14.33, -8.7, 49.23], [-14.67, -11.64, 49.19], [-9.9, -7.64, 48.81], [-8.42, -11.38, 48.48], [-11.43, -10.93, 46.9], [-12.88, -8.74, 46.59], [-16.89, -10.62, 46.23], [-8.52, -7.74, 46.09], [-8.96, -10.76, 45.96], [-7.1, -0.83, 45.6], [-14.43, -10.45, 45.29], [-5.67, -10.0, 43.71], [-10.06, -1.91, 43.41], [-11.14, -9.69, 43.05], [-5.71, -0.91, 42.9], [-14.96, -9.83, 42.78], [-10.17, -5.81, 42.42], [-8.67, -9.52, 42.11], [-11.68, -9.07, 40.53], [-13.13, -6.88, 40.22], [-8.32, -2.86, 39.86], [-8.77, -5.89, 39.72], [-9.21, -8.9, 39.59], [-13.23, -10.78, 39.23], [-14.68, -8.59, 38.92], [-8.8, -2.14, 37.36], [-10.32, -0.03, 37.04], [-11.39, -7.86, 36.75], [-11.78, -10.85, 36.55], [-6.36, -2.04, 36.42], [-7.34, -9.81, 35.89], [-8.96, -7.67, 35.75], [-11.9, -7.28, 34.19], [-10.47, -10.91, 33.91], [-8.82, -0.85, 33.36], [-9.21, -3.65, 33.4], [-9.47, -6.94, 33.31], [-13.55, -8.99, 33.1], [-6.29, -0.76, 32.64]], "largest_force_eV_per_A": 0.024}, "run_times": ["structure search with the learned potential PET-MAD and D3 (338 atoms): 2,170 s on 16 vCPUs (AMD EPYC).", "r²SCAN+rVV10 potentials and edges of a bulk crystal in our DFT code, 2 runs (7 to 40 atoms): 7 to 16 s each on 16 vCPUs (Intel Xeon).", "HSE06 band edges of a bulk crystal in our DFT code (40 atoms): 50 s on 60 vCPUs (AMD EPYC).", "HSE06 band edges of a bulk crystal in our DFT code (7 atoms): 8 s on 16 vCPUs (AMD EPYC).", "r²SCAN+rVV10 relaxation of a slab in our DFT code, 3 runs (338 atoms): 1,381 to 1,982 s each on 60 vCPUs (Intel Xeon).", "r²SCAN+rVV10 single point of a slab in our DFT code, 3 runs (338 atoms): 283 to 400 s each on 60 vCPUs (Intel Xeon).", "r²SCAN+rVV10 relaxation of a slab in our DFT code, 4 runs (98 to 240 atoms): 347 to 597 s each on 16 vCPUs (Intel Xeon).", "r²SCAN+rVV10 single point of a slab in our DFT code, 4 runs (98 to 240 atoms): 91 to 296 s each on 16 vCPUs (AMD EPYC, Intel Xeon)."]}